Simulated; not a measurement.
{"formula": "Sr5Ge2P6", "space_group": "Pbam", "property": "effective masses", "method": {"name": "r²SCAN+rVV10 without spin–orbit coupling or phonons, as the bare bands' conductivity masses, averaged over each edge's carriers at 300 K", "program": "The DFT code and BoltzTraP2 26.3.1"}, "notes": ["A carrier's mass is the harmonic mean over directions.", "The distance to the next band is the least at one k-point, among the states within 0.1 eV of the edge.", "Coordinates of k are in the reciprocal axes of the conventional cell."], "caution": "Some of these results are doubtful; see the notes after them.", "values": {"electron_mass_mₑ": 0.26, "electron_masses_by_direction_mₑ": {"along c": 0.13, "along b": 0.47, "along a": 0.54}, "electron_density_of_states_mass_mₑ": 0.28, "effective_density_of_conduction_states_at_300_K_per_cm3": 3.7e+18, "conduction_bottom_at": "Γ", "distance_to_the_next_conduction_band_eV": 0.2, "hole_mass_mₑ": 0.58, "hole_masses_by_direction_mₑ": {"along c": 0.21, "along b": 3.0, "along a": 8.3}, "hole_density_of_states_mass_mₑ": 2.5, "effective_density_of_valence_states_at_300_K_per_cm3": 1e+20, "valence_top_at": "near k = (0.08, 0.42, 0)", "distance_to_the_next_valence_band_eV": 0.0}, "structure": {"cell": {"a": 12.019, "b": 13.649, "c": 4.008}, "sites": [["Sr", "2a", 0, 0, 0], ["Sr", "4g", 0.1203, 0.2383, 0], ["Sr", "4g", 0.1252, 0.571, 0], ["Ge", "4h", 0.2194, 0.9002, 0.5], ["P", "4g", 0.1417, 0.8148, 0], ["P", "4h", 0.0867, 0.397, 0.5], ["P", "4h", 0.1754, 0.0689, 0.5]], "relaxed_in": "r²SCAN+rVV10", "starting_structure": "a guess, made by putting other elements into another crystal's structure, and relaxing or resizing it with learned potentials"}, "ground_state": {"method": "r²SCAN+rVV10", "program": "dft", "energy_above_hull_meV_per_atom": 48, "magnetic_order": "none"}, "notes_on_the_results": {"notes": ["The gap of these bands, 0.27 eV, is well under HSE06's with spin–orbit coupling, 0.65, so a light band's mass is probably too light.", "The remaining notes are on the crystal's structure and ground state.", "In r²SCAN+rVV10, a gap as narrow as this crystal's is often half the real one, or less."], "on_the_method": {"known_error": "These bands' gap is far from HSE06's, which our tests don't cover, and a light band's mass can then be off by a factor of two or more."}}, "run_times": {"this_property": ["r²SCAN+rVV10 single point with band energies, 7 runs (26 atoms, 40 k-points): from 13 s (bands at 1 k-point) to 62 s (bands at 320 k-points) on 16 vCPUs (AMD EPYC), summing to 4.1 min.", "BoltzTraP2, band interpolation and Boltzmann transport (26 atoms, 10 bands, 515 irreducible k-points): 13 s on 4 vCPUs (AMD EPYC).", "Together these used 66 vCPU-minutes."]}}